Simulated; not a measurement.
{"material": "R-3m KPrS₂(10-14) on Pbcn Rh₂S₃(100)", "family": "junctions of semiconductors and insulators", "design": {"substrate": "Rh2S3", "film": "KPrS2", "fit": 1}, "method": "One abrupt interface between two stoichiometric slabs in vacuum, at 0 K, with the film strained to the substrate. Indices are on the axes of each space group's standard setting. Each crystal was relaxed beforehand in r²SCAN+rVV10 in VASP. The learned potential PET-MAD ranked its faces and endings, and with D3 chose the arrangement, and but for magnetic metals and some other magnets set the film's thinning and inner displacements and each slab's far face, which DFT holds as they are. r²SCAN+rVV10 in our DFT code (PAW, 480 eV, dipole correction) relaxed up to 6 Å on each side of the interface, and the same atoms of each slab alone, for up to three pairs of endings. The values are those of the pair with the highest work of separation less the cost of its two cuts, which is the potential's less what the bare slabs gain in DFT. Band edges are those of the unstrained bulk crystals in HSE06, plus any spin–orbit shift from r²SCAN in VASP, lined up by the atoms' potentials in each slab's middle, and followed to the interface along any field there.", "check_against_measurements": {"summary": "The valence offsets were compared with published measurements on 103 pairs, whatever face was measured, and the conduction offsets on 40, many of them derived from measured gaps. They were 0.91 and 0.93 eV off (root mean square). Half of the valence offsets were within 0.38 eV, but 19 missed by over 1 eV, and the worst by 3.9 eV. Sorted afterwards, those with a face that is said to be made neutral by a partly filled plane, or with a warning of a field, did no better than predicting no change, and those with a gap of over 6 eV were about 1.2 eV off. The work and the dipole are unchecked. About a fifth of the library was added after this comparison: most of its magnets, ordered alloys and semimetals, every crystal of over 24 atoms, and those with Pr, Nd or a noble gas.", "properties": {"valence offset": {"bar": "missed, with a mean error in a change of 0.92 eV, against a bar of 0.35 and 1.76 for predicting no change", "least_change_taken_as_resolved": "0.95 eV"}, "conduction offset": {"bar": "missed, with a mean error in a change of 0.70 eV, against a bar of 0.35 and 1.42 for predicting no change", "least_change_taken_as_resolved": "0.95 eV"}}}, "warnings": ["The 4f electrons of Pr are held in the core, as for a trivalent atom, by pslibrary's PAW files with an added f projector that was set by agreement with VASP.", "In real KPrS₂, 4f levels can lie inside this gap, which may then be narrower, and neither code has them.", "Nothing tests how far the two crystals would react in time, or whether this interface could be grown. Other faces, endings or oxygen contents can give very different values."], "substrate": {"formula": "Rh2S3", "space_group": "Pbcn", "lattice_lengths_A": [8.486, 5.989, 6.145], "face": "(100)", "cells_in_the_ending": 1, "outer_planes_before_relaxing": "S₂, Rh₂ at 0.4 Å, S₂ at 1.3 Å, Rh₂ at 2.2 Å", "on_the_relaxed_bare_face": "each element's outermost atom lies at a depth of 0.0 Å for S and 0.5 Å for Rh", "hse06_gap_eV": 1.14, "r2scan_rvv10_gap_without_spin_orbit_coupling_eV": 0.46, "spin_orbit_coupling_included": true, "bare_ionisation_energy_eV": 5.69, "bare_electron_affinity_eV": 4.55}, "film": {"formula": "KPrS2", "space_group": "R-3m", "lattice_lengths_A": [4.207, 4.207, 21.896], "face": "(10-14)", "cells_in_the_ending": 1, "outer_planes_before_relaxing": "KPrS, S at 0.3 Å", "on_the_relaxed_bare_face": "each element's outermost atom lies at a depth of 0.0 Å for S, 0.0 Å for K and 0.3 Å for Pr", "note": "The lattice lengths are the unstrained crystal's, and the bare levels the strained film's.", "hse06_gap_eV": 3.08, "r2scan_rvv10_gap_without_spin_orbit_coupling_eV": 2.54, "spin_orbit_coupling_included": true, "bare_ionisation_energy_eV": 5.39, "bare_electron_affinity_eV": 2.32}, "fit": "2 cells of KPrS₂(10-14) on 2 of Rh₂S₃(100), with [1-210] along [011], in 73.6 Å² and 168 atoms; the film is strained by +2.3% and −2.5% in the plane and +0.3% along its normal", "values": {"valence_offset_eV": -1.21, "conduction_offset_eV": 0.72, "work_of_separation_J_per_m2": 1.09, "shortest_distance_across_A": 2.53, "interface_dipole_eV": -1.51, "alignment": "straddling (type I), with the lower conduction edge in Rh₂S₃ and the higher valence edge in Rh₂S₃"}, "standard_errors": {}, "definitions": {"valence_offset_eV": "The film's valence edge less the substrate's.", "conduction_offset_eV": "The film's conduction edge less the substrate's.", "work_of_separation_J_per_m2": "The energy to part the interface into two relaxed slabs, with the film still strained.", "shortest_distance_across_A": "The shortest distance between an atom of the substrate and one of the film.", "interface_dipole_eV": "How far joining raises the film's levels against the substrate's, from where a common vacuum level puts them."}, "search": ["the learned potential PET-MAD, with D3's dispersion, relaxed 32 placings, and has a work of separation of 1.10 J/m² for this one", "Rh₂S₃ ends, before relaxing and in one cell of its face, in S₂, Rh₂ at 0.4 Å, S₂ at 1.3 Å, Rh₂ at 2.2 Å", "KPrS₂ ends, before relaxing and in one cell of its face, in KPrS, S at 0.3 Å", "the potential has no spin, and was given La in place of Pr"], "other_endings": [], "bonding": "shortest distance across 2.53 Å (S–Rh, the film's atom first); contacts within 1.17 times their covalent radii and 0.7 Å of both atoms' shortest: S–Rh 5.4 per nm² at 2.53–2.84 Å, Pr–S 2.7 per nm² at 2.79–2.81 Å, K–S 2.7 per nm² at 2.90–2.91 Å", "structure": {"cell_A": [[5.989, 6.145, 0.0], [-5.989, 6.145, 0.0], [0.0, 0.0, 56.0]], "symbols": "S S Rh Rh S S Rh Rh S S S S Rh Rh S S Rh Rh S S S S Rh Rh S S Rh Rh S S S S Rh Rh S S Rh Rh S S S S Rh Rh S S Rh Rh S S S S Rh Rh S S Rh Rh S S S S Rh Rh S S Rh Rh S S S S Rh Rh S S Rh Rh S S S S Rh Rh S S Rh Rh S S S S Rh Rh S S Rh Rh S S S S Rh Rh S S Rh Rh S S S S Rh Rh S S Rh Rh S S S K Pr S S K Pr S S K Pr S S K Pr S S K Pr S S K Pr S S K Pr S S K Pr S S K Pr S S K Pr S S K Pr S S K Pr S", "substrate_atoms": 120, "positions_from_the_learned_potential_A": [[-2.36, 6.78, 7.31], [2.35, 3.71, 7.31], [-1.61, 8.92, 7.83], [1.6, 5.85, 7.83], [0.33, 1.49, 8.54], [-0.34, 10.7, 8.54], [1.5, 3.26, 9.51], [-1.5, 6.33, 9.51], [2.37, 5.47, 9.93], [-2.37, 8.54, 9.94], [0.65, 2.42, 11.54], [5.33, 5.49, 11.54], [-4.51, 6.34, 11.92], [-1.48, 9.41, 11.92], [2.71, 4.61, 12.83], [-2.71, 7.68, 12.83], [4.5, 5.94, 13.74], [1.49, 2.87, 13.74], [-0.65, 9.87, 14.12], [-5.34, 6.8, 14.12], [-2.34, 6.8, 15.79], [2.34, 3.73, 15.79], [-1.51, 9.02, 16.17], [1.51, 5.94, 16.17], [0.29, 1.54, 17.07], [-0.29, 10.75, 17.07], [1.51, 3.27, 17.98], [-1.51, 6.35, 17.98], [2.34, 5.49, 18.36], [-2.34, 8.56, 18.36], [0.65, 2.42, 20.03], [5.34, 5.49, 20.03], [-4.5, 6.35, 20.41], [-1.49, 9.42, 20.41], [2.71, 4.61, 21.32], [-2.71, 7.68, 21.32], [4.5, 5.94, 22.22], [1.49, 2.87, 22.22], [-0.65, 9.87, 22.6], [-5.34, 6.8, 22.6], [-2.34, 6.8, 24.27], [2.34, 3.73, 24.27], [-1.51, 9.02, 24.65], [1.51, 5.94, 24.65], [0.29, 1.54, 25.56], [-0.29, 10.75, 25.56], [1.52, 3.26, 26.47], [-1.52, 6.34, 26.47], [2.34, 5.48, 26.85], [-2.33, 8.56, 26.85], [0.69, 2.41, 28.5], [5.31, 5.49, 28.51], [-4.51, 6.32, 28.87], [-1.47, 9.39, 28.89], [2.67, 4.55, 29.9], [-2.67, 7.62, 29.87], [4.56, 5.84, 30.74], [1.46, 2.76, 30.74], [-0.6, 9.82, 31.01], [-5.33, 6.73, 31.01], [3.63, 6.78, 7.31], [2.35, 9.86, 7.31], [-1.61, 2.78, 7.83], [-4.39, 5.85, 7.83], [0.33, 7.63, 8.54], [-0.34, 4.56, 8.54], [1.5, 9.41, 9.51], [4.49, 6.33, 9.51], [-3.62, 5.47, 9.93], [3.62, 8.54, 9.94], [0.65, 8.56, 11.54], [-0.66, 5.49, 11.54], [1.48, 6.34, 11.92], [-1.48, 3.27, 11.92], [-3.28, 4.61, 12.83], [3.28, 7.68, 12.83], [-1.49, 5.94, 13.74], [1.49, 9.02, 13.74], [-0.65, 3.73, 14.12], [0.65, 6.8, 14.12], [3.65, 6.8, 15.79], [2.34, 9.87, 15.79], [-1.51, 2.87, 16.17], [-4.48, 5.94, 16.17], [0.29, 7.68, 17.07], [-0.29, 4.61, 17.07], [1.51, 9.42, 17.98], [4.48, 6.35, 17.98], [-3.65, 5.49, 18.36], [-2.34, 2.42, 18.36], [0.65, 8.56, 20.03], [-0.65, 5.49, 20.03], [1.49, 6.35, 20.41], [-1.49, 3.27, 20.41], [-3.28, 4.61, 21.32], [3.28, 7.68, 21.32], [-1.49, 5.94, 22.22], [1.49, 9.02, 22.22], [-0.65, 3.73, 22.6], [0.65, 6.8, 22.6], [3.65, 6.8, 24.27], [2.34, 9.87, 24.27], [-1.51, 2.87, 24.65], [-4.48, 5.94, 24.65], [0.29, 7.68, 25.56], [-0.29, 4.61, 25.56], [1.52, 9.41, 26.47], [4.48, 6.34, 26.47], [-3.65, 5.49, 26.84], [-2.34, 2.41, 26.84], [0.69, 8.57, 28.5], [-0.67, 5.49, 28.48], [1.49, 6.32, 28.87], [-1.47, 3.24, 28.84], [-3.3, 4.55, 29.84], [3.34, 7.62, 29.87], [-1.46, 5.83, 30.66], [1.48, 8.92, 30.68], [-0.61, 3.7, 30.94], [0.6, 6.79, 30.98], [-3.81, 4.77, 48.69], [-0.96, 11.1, 48.62], [1.96, 8.11, 48.44], [1.87, 5.16, 48.39], [2.07, 7.99, 45.64], [-4.04, 5.08, 45.51], [-1.02, 1.98, 45.52], [4.83, 5.22, 45.36], [-0.98, 1.91, 42.6], [1.89, 8.23, 42.44], [4.89, 5.16, 42.44], [-1.23, 8.42, 42.28], [4.89, 5.1, 39.56], [-1.22, 2.21, 39.4], [-4.22, 5.29, 39.4], [1.65, 8.54, 39.24], [-4.18, 5.22, 36.54], [4.67, 5.38, 36.36], [1.71, 8.46, 36.28], [1.56, 5.57, 36.13], [1.83, 8.49, 33.41], [-1.39, 8.44, 33.42], [1.59, 5.4, 33.18], [4.38, 5.66, 33.25], [-0.81, 7.84, 48.69], [-3.95, 8.03, 48.62], [-1.04, 5.04, 48.44], [-1.12, 2.09, 48.39], [-0.92, 4.92, 45.64], [-1.05, 8.15, 45.51], [1.97, 5.05, 45.52], [1.84, 2.15, 45.36], [2.02, 4.98, 42.6], [-1.1, 5.16, 42.44], [1.89, 2.09, 42.44], [-4.22, 5.35, 42.28], [1.9, 2.03, 39.56], [1.77, 5.28, 39.4], [-1.22, 8.36, 39.4], [-1.34, 5.47, 39.24], [-1.16, 8.3, 36.54], [1.71, 2.33, 36.35], [-1.3, 5.38, 36.3], [-1.41, 2.47, 36.16], [-1.37, 5.38, 33.5], [-4.41, 5.38, 33.41], [-1.33, 2.29, 33.23], [1.6, 2.63, 33.26]], "relaxed_positions_A": [[-2.36, 6.78, 7.31], [2.35, 3.71, 7.31], [-1.61, 8.92, 7.83], [1.6, 5.85, 7.83], [0.33, 1.49, 8.54], [-0.34, 10.7, 8.54], [1.5, 3.26, 9.51], [-1.5, 6.33, 9.51], [2.37, 5.47, 9.93], [-2.37, 8.54, 9.94], [0.65, 2.42, 11.54], [5.33, 5.49, 11.54], [-4.51, 6.34, 11.92], [-1.48, 9.41, 11.92], [2.71, 4.61, 12.83], [-2.71, 7.68, 12.83], [4.5, 5.94, 13.74], [1.49, 2.87, 13.74], [-0.65, 9.87, 14.12], [-5.34, 6.8, 14.12], [-2.34, 6.8, 15.79], [2.34, 3.73, 15.79], [-1.51, 9.02, 16.17], [1.51, 5.94, 16.17], [0.29, 1.54, 17.07], [-0.29, 10.75, 17.07], [1.51, 3.27, 17.98], [-1.51, 6.35, 17.98], [2.34, 5.49, 18.36], [-2.34, 8.56, 18.36], [0.65, 2.42, 20.03], [5.34, 5.49, 20.03], [-4.5, 6.35, 20.41], [-1.49, 9.42, 20.41], [2.71, 4.61, 21.32], [-2.71, 7.68, 21.32], [4.5, 5.94, 22.22], [1.49, 2.87, 22.22], [-0.65, 9.87, 22.6], [-5.34, 6.8, 22.6], [-2.34, 6.8, 24.27], [2.34, 3.73, 24.27], [-1.51, 9.02, 24.65], [1.51, 5.94, 24.65], [0.29, 1.54, 25.56], [-0.29, 10.75, 25.56], [1.51, 3.27, 26.46], [-1.52, 6.35, 26.46], [2.35, 5.48, 26.85], [-2.35, 8.56, 26.85], [0.69, 2.41, 28.49], [5.31, 5.49, 28.5], [-4.49, 6.32, 28.88], [-1.48, 9.4, 28.9], [2.69, 4.56, 29.91], [-2.68, 7.62, 29.9], [4.56, 5.85, 30.72], [1.44, 2.76, 30.72], [-0.62, 9.84, 31.02], [-5.33, 6.74, 31.02], [3.63, 6.78, 7.31], [2.35, 9.86, 7.31], [-1.61, 2.78, 7.83], [-4.39, 5.85, 7.83], [0.33, 7.63, 8.54], [-0.34, 4.56, 8.54], [1.5, 9.41, 9.51], [4.49, 6.33, 9.51], [-3.62, 5.47, 9.93], [3.62, 8.54, 9.94], [0.65, 8.56, 11.54], [-0.66, 5.49, 11.54], [1.48, 6.34, 11.92], [-1.48, 3.27, 11.92], [-3.28, 4.61, 12.83], [3.28, 7.68, 12.83], [-1.49, 5.94, 13.74], [1.49, 9.02, 13.74], [-0.65, 3.73, 14.12], [0.65, 6.8, 14.12], [3.65, 6.8, 15.79], [2.34, 9.87, 15.79], [-1.51, 2.87, 16.17], [-4.48, 5.94, 16.17], [0.29, 7.68, 17.07], [-0.29, 4.61, 17.07], [1.51, 9.42, 17.98], [4.48, 6.35, 17.98], [-3.65, 5.49, 18.36], [-2.34, 2.42, 18.36], [0.65, 8.56, 20.03], [-0.65, 5.49, 20.03], [1.49, 6.35, 20.41], [-1.49, 3.27, 20.41], [-3.28, 4.61, 21.32], [3.28, 7.68, 21.32], [-1.49, 5.94, 22.22], [1.49, 9.02, 22.22], [-0.65, 3.73, 22.6], [0.65, 6.8, 22.6], [3.65, 6.8, 24.27], [2.34, 9.87, 24.27], [-1.51, 2.87, 24.65], [-4.48, 5.94, 24.65], [0.29, 7.68, 25.56], [-0.29, 4.61, 25.56], [1.52, 9.42, 26.46], [4.48, 6.34, 26.46], [-3.64, 5.48, 26.84], [-2.35, 2.4, 26.84], [0.68, 8.57, 28.5], [-0.68, 5.49, 28.48], [1.49, 6.32, 28.88], [-1.5, 3.24, 28.85], [-3.3, 4.55, 29.86], [3.31, 7.62, 29.87], [-1.45, 5.82, 30.67], [1.46, 8.92, 30.68], [-0.63, 3.69, 30.95], [0.6, 6.79, 30.99], [-3.74, 4.73, 48.66], [-0.89, 11.06, 48.58], [2.03, 8.07, 48.4], [1.94, 5.13, 48.35], [2.14, 7.95, 45.6], [-3.97, 5.04, 45.47], [-0.95, 1.94, 45.49], [4.9, 5.18, 45.32], [-0.91, 1.87, 42.57], [1.96, 8.2, 42.4], [4.96, 5.13, 42.4], [-1.16, 8.38, 42.24], [4.96, 5.06, 39.52], [-1.15, 2.17, 39.36], [-4.15, 5.25, 39.36], [1.72, 8.5, 39.2], [-4.14, 5.22, 36.53], [4.7, 5.38, 36.35], [1.73, 8.47, 36.3], [1.58, 5.59, 36.11], [1.81, 8.54, 33.4], [-1.42, 8.46, 33.44], [1.63, 5.44, 33.23], [4.39, 5.73, 33.24], [-0.74, 7.81, 48.66], [-3.88, 7.99, 48.58], [-0.97, 5.0, 48.4], [-1.05, 2.05, 48.35], [-0.85, 4.88, 45.6], [-0.98, 8.11, 45.47], [2.04, 5.01, 45.49], [1.91, 2.11, 45.32], [2.09, 4.94, 42.57], [-1.03, 5.12, 42.4], [1.96, 2.05, 42.4], [-4.15, 5.31, 42.24], [1.97, 1.99, 39.52], [1.84, 5.25, 39.36], [-1.15, 8.32, 39.36], [-1.27, 5.43, 39.2], [-1.13, 8.3, 36.52], [1.73, 2.33, 36.35], [-1.27, 5.39, 36.31], [-1.39, 2.5, 36.15], [-1.35, 5.42, 33.48], [-4.39, 5.42, 33.44], [-1.36, 2.35, 33.29], [1.57, 2.68, 33.25]], "largest_force_eV_per_A": 0.078}, "run_times": ["structure search with the learned potential PET-MAD and D3 (168 atoms): 276 s on 16 vCPUs (AMD EPYC).", "r²SCAN+rVV10 potentials and edges of a bulk crystal in our DFT code, 2 runs (4 to 20 atoms): 5 to 7 s each on 16 vCPUs (AMD EPYC).", "HSE06 band edges of a bulk crystal in our DFT code (20 atoms): 10 s on 60 vCPUs (AMD EPYC).", "HSE06 band edges of a bulk crystal in our DFT code (4 atoms): 12 s on 16 vCPUs (AMD EPYC).", "r²SCAN+rVV10 relaxation of a slab in our DFT code, 3 runs (48 to 168 atoms): 98 to 448 s each on 16 vCPUs (Intel Xeon).", "r²SCAN+rVV10 single point of a slab in our DFT code (168 atoms): 590 s on 60 vCPUs (Intel Xeon).", "r²SCAN+rVV10 single point of a slab in our DFT code, 2 runs (48 to 120 atoms): 72 to 148 s each on 16 vCPUs (Intel Xeon)."]}